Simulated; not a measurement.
{"formula": "Ti2Mo3Si3", "space_group": "Ibam", "property": "orbital make-up of the electronic states", "method": {"name": "r²SCAN, with Löwdin's projections of the states", "program": "our DFT code", "known_error": "In our tests on 61 crystals, our DFT code and VASP agreed within 0.05 eV on a centre and 1 point on a share nine times in ten, but another choice of orbitals often changes a share by 10 to 60% of itself, and typically moves a centre by 0.1 eV, or by 0.3 for an early metal's d and 0.7 for a metal's p."}, "notes": ["Our DFT code projects the states on free atoms' orbitals, made orthogonal by Löwdin's method, and our own script averages over energy, so counts and shares are approximate.", "A shell's centre is the mean energy of the middle 80% of its filled states, over all its element's atoms, and its marks are the means around their 10% and 90% points. Its count includes its share of the bonds, so a formally empty shell has one too.", "Energies are from the Fermi level, and states are counted down to −17 eV. A shell may have gaps between its marks, so its centre is a mean and needn't be a level. Weight in a distant band can pull a mark far out, and the centre too.", "Densities of states are of both spins, and are converged to about 5%, except beside narrow peaks and in dips. Those at the Fermi level are averaged over about 0.1 eV, so beside a steep edge they take in its tail.", "The rest of the states lies in shells that aren't named, such as most elements' outer s, or in no orbital, as between the atoms. Most metals' empty p shells aren't projected on, so their neighbours' counts and shares take in part of that weight."], "structure": {"cell": {"a": 9.719, "b": 9.671, "c": 4.937}, "sites": [["Ti", "8j", 0.0794, 0.2747, 0], ["Mo", "4a", 0, 0, 0.25], ["Mo", "8j", 0.2172, 0.5767, 0], ["Si", "4b", 0.5, 0, 0.25], ["Si", "8j", 0.1634, 0.835, 0]], "relaxed_in": "r²SCAN", "starting_structure": "a guess, made by putting other elements into another crystal's structure, and relaxing or resizing it with learned potentials"}, "values": {"filled_shells": {"Ti 3d": {"electrons_per_atom": 3.0, "centre_eV": -1.94, "lower_mark_eV": -5.3, "upper_mark_eV": -0.3}, "Mo 4d": {"electrons_per_atom": 5.4, "centre_eV": -2.72, "lower_mark_eV": -5.7, "upper_mark_eV": -0.6}, "Si 3p": {"electrons_per_atom": 2.9, "centre_eV": -3.81, "lower_mark_eV": -6.4, "upper_mark_eV": -1.6}}, "states_at_the_fermi_level_per_eV_per_atom": 0.55, "mean_states_per_eV_per_atom_in_ranges_from_the_fermi_level": {"−1.5 to 0 eV": 0.67, "−0.3 to 0 eV": 0.7, "0 to 0.3 eV": 0.46, "0 to 1.5 eV": 0.7}, "shares_at_the_fermi_level_percent": {"Mo 4d": 48, "Ti 3d": 36, "Si 3p": 8, "the rest": 7}, "states_at_the_fermi_level_per_eV_per_atom_of_its_element": {"Ti 3d": 0.79, "Mo 4d": 0.7, "Si 3p": 0.12}}, "ground_state": {"method": "r²SCAN", "program": "our DFT code", "energy_above_hull_meV_per_atom": 14, "magnetic_order": "none"}, "notes_on_the_results": {"notes": ["Within 1.5 eV of the Fermi level the density of states, per eV and atom and averaged over about 0.1 eV, is highest (1.11) at +1.15 eV. Within 1.5 eV of the Fermi level it is lowest (0.43) at +0.15 eV.", "The remaining notes are on the crystal's structure and ground state.", "The crystal lies 14 meV per atom above another structure of this formula, one from our own calculations in space group P1."]}, "run_times": {"this_property": ["Our DFT code, r²SCAN single point with density of states (16 atoms, 8×8×8 k-mesh, 15×15×15 k-mesh for the density of states): 66 s on 16 vCPUs (AMD EPYC)."]}}